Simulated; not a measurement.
{"series": "Selective deposition: each precursor on a layer of EtSH [ethanethiol] on bare Mo(110)", "what_changes": "the precursor", "about": "These values are gathered from the members' own records, and the series may have further members that aren't given here. A pair of members is compared in the methods that have both. The methods disagree on it if two put it in opposite orders, each by more than any stated margin, and it's otherwise too close to tell if one is within that margin. Signs are counted likewise. A percentage is null where the mean size is within the margin. Agreement between methods doesn't show that they're right.", "quantities": [{"quantity": "the whole precursor's adsorption energy on the full layer, in eV", "methods_and_checks": ["Plane-wave PAW DFT on slabs in the DFT code. Learned potentials proposed the structures, r²SCAN+rVV10 converged them, and any other method is a single point on those. Energies have no zero-point terms. Each member has the fastest of its searched reactions, by transition-state theory at 250 °C and 10 Pa, so the sort can change along the series. A product can fall back until its by-product leaves, or until a further step uses it up, which is assumed to take a second. An H atom that splits off an arriving molecule on a metal is assumed not to return. The layer is one packing in a small periodic cell, on an ideal slab, and a missing molecule repeats in every cell. A real layer has a range of gaps, and boundaries and dirt, and can spread aside to make room. A co-reactant can also change it, as by hydrolysing a silane's remaining ligands. So these numbers don't say whether a real film grows. No barrier in a layer has been checked against a measurement. Forty cases on layers were searched again, from another seed and with twice the effort. In r²SCAN+rVV10, 76 bound states moved by 0.06 eV on average (5% of the binding), and three were lower by 0.2 to 0.9 eV. 126 reactions' tops moved by 0.15 eV (13% of their mean distance from the gas's level): 12 were lower by 0.2 to 1.3 eV, and 14 higher by 0.2 to 1.0. So the fastest rate at 250 °C moved over a hundredfold on 17 of 75 faces. Both searches share their potentials and their rules for sites, and can miss the same path. These are calculated steps on ideal slabs, and no forecast of whether or where a film grows, even where the methods agree. A rule that we built on such steps called 22 of 50 published cases of selective deposition rightly (44%), where always saying “no selectivity” gets 25."], "members": [{"member": "MoCl₅ [molybdenum pentachloride]", "note": "It's held by a transfer of charge, with no bond, and so this depends on its coverage.", "r²SCAN+rVV10": -2.6, "rev-vdW-DF2": -2.09, "optB88-vdW": -2.36}, {"member": "MoO₂Cl₂ [dichlorodioxomolybdenum]", "note": "It binds more strongly beyond a barrier to its entry. It's held by a transfer of charge, with no bond, and so this depends on its coverage.", "r²SCAN+rVV10": -1.26, "rev-vdW-DF2": -1.06, "optB88-vdW": -1.24}]}, {"quantity": "the energy of the fastest reaction's top on the full layer, from the reactants, in eV", "methods_and_checks": ["Plane-wave PAW DFT on slabs in the DFT code. Learned potentials proposed the structures, r²SCAN+rVV10 converged them, and any other method is a single point on those. Energies have no zero-point terms. Each member has the fastest of its searched reactions, by transition-state theory at 250 °C and 10 Pa, so the sort can change along the series. A product can fall back until its by-product leaves, or until a further step uses it up, which is assumed to take a second. An H atom that splits off an arriving molecule on a metal is assumed not to return. The layer is one packing in a small periodic cell, on an ideal slab, and a missing molecule repeats in every cell. A real layer has a range of gaps, and boundaries and dirt, and can spread aside to make room. A co-reactant can also change it, as by hydrolysing a silane's remaining ligands. So these numbers don't say whether a real film grows. No barrier in a layer has been checked against a measurement. Forty cases on layers were searched again, from another seed and with twice the effort. In r²SCAN+rVV10, 76 bound states moved by 0.06 eV on average (5% of the binding), and three were lower by 0.2 to 0.9 eV. 126 reactions' tops moved by 0.15 eV (13% of their mean distance from the gas's level): 12 were lower by 0.2 to 1.3 eV, and 14 higher by 0.2 to 1.0. So the fastest rate at 250 °C moved over a hundredfold on 17 of 75 faces. Both searches share their potentials and their rules for sites, and can miss the same path. These are calculated steps on ideal slabs, and no forecast of whether or where a film grows, even where the methods agree. A rule that we built on such steps called 22 of 50 published cases of selective deposition rightly (44%), where always saying “no selectivity” gets 25."], "members": [{"member": "MoCl₅ [molybdenum pentachloride]", "note": "[C₂H₅S]* + MoCl₅ → Cl* + [C₂H₅S]MoCl₄, where the inhibitor's group is in square brackets. Its top is a constrained structure, and no saddle. Its products apart lie higher still.", "r²SCAN+rVV10": -0.97, "rev-vdW-DF2": -0.51, "optB88-vdW": -0.78}, {"member": "MoO₂Cl₂ [dichlorodioxomolybdenum]", "note": "MoO₂Cl₂ → MoO₂Cl₂*, between the inhibitors. Its top is a constrained structure, and no saddle. Somewhere on its path inhibitors have moved across the face, with no barrier calculated for that.", "r²SCAN+rVV10": -0.48, "rev-vdW-DF2": -0.04, "optB88-vdW": -0.24}]}, {"quantity": "the whole precursor's adsorption energy on the layer with one molecule missing, in eV", "methods_and_checks": ["Plane-wave PAW DFT on slabs in the DFT code. Learned potentials proposed the structures, r²SCAN+rVV10 converged them, and any other method is a single point on those. Energies have no zero-point terms. Each member has the fastest of its searched reactions, by transition-state theory at 250 °C and 10 Pa, so the sort can change along the series. A product can fall back until its by-product leaves, or until a further step uses it up, which is assumed to take a second. An H atom that splits off an arriving molecule on a metal is assumed not to return. The layer is one packing in a small periodic cell, on an ideal slab, and a missing molecule repeats in every cell. A real layer has a range of gaps, and boundaries and dirt, and can spread aside to make room. A co-reactant can also change it, as by hydrolysing a silane's remaining ligands. So these numbers don't say whether a real film grows. No barrier in a layer has been checked against a measurement. Forty cases on layers were searched again, from another seed and with twice the effort. In r²SCAN+rVV10, 76 bound states moved by 0.06 eV on average (5% of the binding), and three were lower by 0.2 to 0.9 eV. 126 reactions' tops moved by 0.15 eV (13% of their mean distance from the gas's level): 12 were lower by 0.2 to 1.3 eV, and 14 higher by 0.2 to 1.0. So the fastest rate at 250 °C moved over a hundredfold on 17 of 75 faces. Both searches share their potentials and their rules for sites, and can miss the same path. These are calculated steps on ideal slabs, and no forecast of whether or where a film grows, even where the methods agree. A rule that we built on such steps called 22 of 50 published cases of selective deposition rightly (44%), where always saying “no selectivity” gets 25."], "members": [{"member": "MoCl₅ [molybdenum pentachloride]", "r²SCAN+rVV10": -3.95, "rev-vdW-DF2": -3.38, "optB88-vdW": -3.45}, {"member": "MoO₂Cl₂ [dichlorodioxomolybdenum]", "note": "It binds more strongly beyond a barrier to its entry. It's held by a transfer of charge, with no bond, and so this depends on its coverage.", "r²SCAN+rVV10": -1.25, "rev-vdW-DF2": -0.89, "optB88-vdW": -1.03}]}, {"quantity": "the energy of the fastest reaction's top on the layer with one molecule missing, from the reactants, in eV", "methods_and_checks": ["Plane-wave PAW DFT on slabs in the DFT code. Learned potentials proposed the structures, r²SCAN+rVV10 converged them, and any other method is a single point on those. Energies have no zero-point terms. Each member has the fastest of its searched reactions, by transition-state theory at 250 °C and 10 Pa, so the sort can change along the series. A product can fall back until its by-product leaves, or until a further step uses it up, which is assumed to take a second. An H atom that splits off an arriving molecule on a metal is assumed not to return. The layer is one packing in a small periodic cell, on an ideal slab, and a missing molecule repeats in every cell. A real layer has a range of gaps, and boundaries and dirt, and can spread aside to make room. A co-reactant can also change it, as by hydrolysing a silane's remaining ligands. So these numbers don't say whether a real film grows. No barrier in a layer has been checked against a measurement. Forty cases on layers were searched again, from another seed and with twice the effort. In r²SCAN+rVV10, 76 bound states moved by 0.06 eV on average (5% of the binding), and three were lower by 0.2 to 0.9 eV. 126 reactions' tops moved by 0.15 eV (13% of their mean distance from the gas's level): 12 were lower by 0.2 to 1.3 eV, and 14 higher by 0.2 to 1.0. So the fastest rate at 250 °C moved over a hundredfold on 17 of 75 faces. Both searches share their potentials and their rules for sites, and can miss the same path. These are calculated steps on ideal slabs, and no forecast of whether or where a film grows, even where the methods agree. A rule that we built on such steps called 22 of 50 published cases of selective deposition rightly (44%), where always saying “no selectivity” gets 25."], "members": [{"member": "MoCl₅ [molybdenum pentachloride]", "note": "MoCl₅ → MoCl₄* + Cl*. Somewhere on its path inhibitors have moved across the face, with no barrier calculated for that.", "r²SCAN+rVV10": -3.83, "rev-vdW-DF2": -3.28, "optB88-vdW": -3.33}, {"member": "MoO₂Cl₂ [dichlorodioxomolybdenum]", "note": "MoO₂Cl₂ → MoO₂Cl₂*, between the inhibitors. Its top is a constrained structure, and no saddle.", "r²SCAN+rVV10": -1.24, "rev-vdW-DF2": -0.82, "optB88-vdW": -1.08}]}]}